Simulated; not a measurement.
{"formula": "La4Zn3In5", "space_group": "Pm", "property": "Bader charges", "method": {"name": "r²SCAN, with Bader's analysis of the density", "program": "our DFT code", "known_error": "In our tests on over 100 crystals, our DFT code's and VASP's mean charges of an element differed by 0.01 e in the median, and by about 0.3 e at most, in perchlorates, where our DFT code's match a calculation with all the electrons."}, "notes": ["Sites are numbered by element in the order of the structure's list, and are given only where an element's atoms differ by 0.05 e or more.", "A Bader charge is not an oxidation state: in a salt it's usually smaller, and in an alloy it also counts how the atoms share the space.", "Our own script averages the atoms' charges, and gives any maximum of the density on a bond between two like atoms of a non-metal or metalloid to those atoms.", "Electrons between the atoms, as in an electride, count as an atom's unless the density has a maximum there."], "caution": "The crystal's structure or ground state is in some doubt; see the notes after the results.", "structure": {"cell": {"a": 7.822, "b": 4.839, "c": 8.388, "beta": 90}, "sites": [["La", "1a", 0, 0, 0], ["La", "1a", 0.4893, 0, -0.0047], ["La", "1b", 0.0075, 0.5, 0.5015], ["La", "1b", 0.496, 0.5, 0.5074], ["Zn", "1a", 0.2031, 0, 0.3345], ["Zn", "1a", 0.6944, 0, 0.6713], ["Zn", "1b", 0.2002, 0.5, 0.8343], ["In", "1a", 0.2708, 0, 0.6663], ["In", "1a", 0.782, 0, 0.3481], ["In", "1b", 0.2625, 0.5, 0.169], ["In", "1b", 0.777, 0.5, 0.8235], ["In", "1b", 0.7095, 0.5, 0.1663]], "relaxed_in": "r²SCAN", "starting_structure": "a guess, made by putting other elements into another crystal's structure, and relaxing or resizing it with learned potentials"}, "values": {"mean_charges_e": {"La": 1.34, "Zn": -0.54, "In": -0.75}, "charges_of_unlike_sites_e": {"In1": -0.81, "In2": -0.71, "In3": -0.76, "In4": -0.75, "In5": -0.72}, "mean_basin_volumes_Å3": {"La": 24.8, "Zn": 22.6, "In": 30.1}}, "ground_state": {"method": "r²SCAN", "program": "our DFT code", "energy_above_hull_meV_per_atom": 4, "magnetic_order": "none"}, "notes_on_the_results": {"notes": ["The remaining notes are on the crystal's structure and ground state.", "The crystal's relaxation moved far from the starting structure."]}, "run_times": {"this_property": ["Our DFT code, r²SCAN single point with Bader charges (12 atoms, 294 k-points): 40 s on 16 vCPUs (AMD EPYC)."]}}